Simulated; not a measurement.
{"series": "Paramagnetic defects on a site of O in rutile SnO₂, at the charge +3", "what_changes": "what is there (a small v is a vacancy)", "about": "These values are gathered from the members' own records, and the series may have further members that aren't given here. A pair of members is compared in the methods that have both. The methods disagree on it if two put it in opposite orders, each by more than any stated margin, and it's otherwise too close to tell if one is within that margin. Signs are counted likewise. A percentage is null where the mean size is within the margin. Agreement between methods doesn't show that they're right.", "quantities": [{"quantity": "the principal hyperfine coupling of ¹⁷O, for the shell and along the axis where it's largest in HSE06, in MHz", "methods_and_checks": ["These are calculated by DFT in VASP, in HSE06, a dielectric-dependent PBE0, r²SCAN and PBEsol, all at HSE06's static structure, with no spin–orbit coupling. Even in the hybrids, a small isotropic part can be off by tens of per cent or more for that reason, as each record's tests on radicals show. Each cell has one k-point. For the same spin density a coupling goes as 1/S. Against measured couplings, HSE06's median error in size was 7% for nuclei other than transition-metal guests' own, which passed our check, and 39% for those, which missed it: d³ and d⁵ ions were too small, and the d⁷ and d⁸ ions of Co, Ni and Cu too large."], "members": [{"member": "C_O, S = 1/2", "note": "never the lowest charge; perhaps not the lowest state", "HSE06": -76.4, "DD-PBE0": -75.9, "r²SCAN": -83.0, "PBEsol": -61.5}, {"member": "N_O, S = 1", "note": "never the lowest charge", "HSE06": -61.7, "DD-PBE0": -61.0, "r²SCAN": -70.3, "PBEsol": -43.1}], "agreement": {"margin": 1.0, "all methods": {"on_each_member's_sign": {"agree": 2, "disagree": 0}, "on_each_pair's_order": {"agree": 1, "disagree": 0}}, "DD-PBE0 against HSE06": {"on_each_member's_sign": {"agree": 2, "disagree": 0}, "on_each_pair's_order": {"agree": 1, "disagree": 0}, "mean_difference": 0.6, "mean_absolute_difference_as_percent_of_the_mean_size": 0.9, "mean_absolute_difference_in_changes_between_members_as_percent_of_their_mean_size": 1.4}, "r²SCAN against HSE06": {"on_each_member's_sign": {"agree": 2, "disagree": 0}, "on_each_pair's_order": {"agree": 1, "disagree": 0}, "mean_difference": -7.6, "mean_absolute_difference_as_percent_of_the_mean_size": 11.0, "mean_absolute_difference_in_changes_between_members_as_percent_of_their_mean_size": 13.6}, "PBEsol against HSE06": {"on_each_member's_sign": {"agree": 2, "disagree": 0}, "on_each_pair's_order": {"agree": 1, "disagree": 0}, "mean_difference": 16.8, "mean_absolute_difference_as_percent_of_the_mean_size": 24.3, "mean_absolute_difference_in_changes_between_members_as_percent_of_their_mean_size": 25.2}}}, {"quantity": "the principal hyperfine coupling of ¹¹⁹Sn, for the shell and along the axis where it's largest in HSE06, in MHz", "methods_and_checks": ["These are calculated by DFT in VASP, in HSE06, a dielectric-dependent PBE0, r²SCAN and PBEsol, all at HSE06's static structure, with no spin–orbit coupling. Even in the hybrids, a small isotropic part can be off by tens of per cent or more for that reason, as each record's tests on radicals show. Each cell has one k-point. For the same spin density a coupling goes as 1/S. Against measured couplings, HSE06's median error in size was 7% for nuclei other than transition-metal guests' own, which passed our check, and 39% for those, which missed it: d³ and d⁵ ions were too small, and the d⁷ and d⁸ ions of Co, Ni and Cu too large."], "members": [{"member": "C_O, S = 1/2", "note": "never the lowest charge; perhaps not the lowest state", "HSE06": -2809.0, "DD-PBE0": -2798.0, "r²SCAN": -2980.0, "PBEsol": -2950.0}, {"member": "N_O, S = 1", "note": "never the lowest charge", "HSE06": -111.0, "DD-PBE0": -114.0, "r²SCAN": -146.0, "PBEsol": -322.0}], "agreement": {"margin": 1.0, "all methods": {"on_each_member's_sign": {"agree": 2, "disagree": 0}, "on_each_pair's_order": {"agree": 1, "disagree": 0}}, "DD-PBE0 against HSE06": {"on_each_member's_sign": {"agree": 2, "disagree": 0}, "on_each_pair's_order": {"agree": 1, "disagree": 0}, "mean_difference": 4.0, "mean_absolute_difference_as_percent_of_the_mean_size": 0.5, "mean_absolute_difference_in_changes_between_members_as_percent_of_their_mean_size": 0.5}, "r²SCAN against HSE06": {"on_each_member's_sign": {"agree": 2, "disagree": 0}, "on_each_pair's_order": {"agree": 1, "disagree": 0}, "mean_difference": -103.0, "mean_absolute_difference_as_percent_of_the_mean_size": 7.1, "mean_absolute_difference_in_changes_between_members_as_percent_of_their_mean_size": 5.0}, "PBEsol against HSE06": {"on_each_member's_sign": {"agree": 2, "disagree": 0}, "on_each_pair's_order": {"agree": 1, "disagree": 0}, "mean_difference": -176.0, "mean_absolute_difference_as_percent_of_the_mean_size": 12.1, "mean_absolute_difference_in_changes_between_members_as_percent_of_their_mean_size": 2.6}}}]}